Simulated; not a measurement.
{"material": "P6/mmm ScB₂(10-11) on P4₂/mnm FeGa₃(101)", "family": "metals on semiconductors and insulators", "design": {"substrate": "FeGa3", "film": "ScB2", "fit": 1}, "method": "One abrupt interface between two stoichiometric slabs in vacuum, at 0 K, with the film strained to the substrate. Indices are on the axes of each space group's standard setting. Each crystal was relaxed beforehand in r²SCAN+rVV10 in VASP. The learned potential PET-MAD ranked its faces and endings, and with D3 chose the arrangement, and but for magnetic metals and some other magnets set the film's thinning and inner displacements and each slab's far face, which DFT holds as they are. r²SCAN+rVV10 in our DFT code (PAW, 480 eV, dipole correction) relaxed up to 6 Å on each side of the interface, and the same atoms of each slab alone, for up to three pairs of endings. The values are those of the pair with the highest work of separation less the cost of its two cuts, which is the potential's less what the bare slabs gain in DFT. Band edges are those of the unstrained bulk crystals in HSE06, plus any spin–orbit shift from r²SCAN in VASP, lined up by the atoms' potentials in each slab's middle, and followed to the interface along any field there.", "check_against_measurements": {"summary": "The barriers were compared with published measurements on 249 pairs, whatever face was measured and with a pair's two barriers related by its measured gap, and were 0.45 eV off for electrons and 0.53 for holes (root mean square), with the largest misses on wide gaps. Their differences between two substrates under one metal beat predicting none, though for electrons only narrowly without the gaps of over 5 eV, but those between two metals on one substrate didn't: they were 0.44 eV off against 0.38, though 70% of those measured at 0.2 eV or more had the right sign. The works were compared with those of 62 pairs, mostly from liquid drops on ceramics or glass and then raised by 28% (the median by which the solid metals' calculated surface energies exceed their liquids' measured surface tensions), and were 0.76 J/m² too high on average, most of all on nitrides, SiC and diamond, and their differences were worse than predicting none (1.04 against 0.54 J/m²). The dipole is unchecked. Where two metals' barriers were calculated to differ by 0.65 eV or more, the measured difference was typically a third of that, so a ranking of metals is the calculation's, and may not hold in real contacts. The 25 electron barriers that were calculated at 0.6 eV or less, with 1.5 eV or more for holes, were 0.5 eV too low on average. About a fifth of the library was added after this comparison: most of its magnets, ordered alloys and semimetals, every crystal of over 24 atoms, and those with Pr, Nd or a noble gas. Eleven electron barriers with those metals, seven of them Cr's, were then 0.77 eV off, or 0.43 without Cr on BN, which was 2.2 eV too low. Three more were stopped unfinished.", "properties": {"electron barrier": {"bar": "missed, with an error in a change of substrate of 0.63 eV, against a bar of 0.40 and 1.31 for predicting no change", "least_change_taken_as_resolved": "0.65 eV"}, "hole barrier": {"bar": "missed, with an error in a change of substrate of 0.80 eV, against a bar of 0.40 and 1.71 for predicting no change", "least_change_taken_as_resolved": "0.8 eV"}}, "failed": {"a barrier's change between two metals on one substrate": "an error of 0.44 eV, against a bar of 0.40 and 0.38 for predicting no change", "work of separation": "an error in a change of 1.04 J/m², against a bar of 0.45 and 0.54 for predicting no change"}}, "known_limit": "Against measurements of liquid metals on crystals with a gap, this method's works of separation did worse than predicting no change. They are those of ideal, clean faces, and can be many times the measured ones, above all on diamond, SiC and nitrides.", "warnings": ["Nothing tests how far the two crystals would react in time, or whether this interface could be grown. Other faces, endings or oxygen contents can give very different values."], "caution": "Some of these results are doubtful; see the notes after them.", "substrate": {"formula": "FeGa3", "space_group": "P4_2/mnm", "lattice_lengths_A": [6.168, 6.168, 6.461], "face": "(101)", "cells_in_the_ending": 1, "outer_planes_before_relaxing": "Ga, Ga₂ at 0.4 Å, Fe₂ at 0.7 Å, Ga₂ at 1.7 Å (the cut goes through a plane of Ga₂, and leaves it partly filled, with Ga)", "on_the_relaxed_bare_face": "each element's outermost atom lies at a depth of 0.0 Å for Ga and 0.5 Å for Fe", "hse06_gap_eV": 0.92, "r2scan_rvv10_gap_without_spin_orbit_coupling_eV": 0.58, "spin_orbit_coupling_included": true, "bare_ionisation_energy_eV": 4.78, "bare_electron_affinity_eV": 3.86}, "film": {"formula": "ScB2", "space_group": "P6/mmm", "lattice_lengths_A": [3.143, 3.143, 3.53], "face": "(10-11)", "cells_in_the_ending": 1, "outer_planes_before_relaxing": "B, Sc at 0.4 Å, B at 0.7 Å, B at 2.2 Å", "on_the_relaxed_bare_face": "each element's outermost atom lies at a depth of 0.0 Å for B and 0.1 Å for Sc", "note": "The lattice lengths are the unstrained crystal's, and the bare levels the strained film's.", "bare_work_function_eV": 3.8}, "fit": "4 cells of ScB₂(10-11) on 1 of FeGa₃(101), with [1-210] along [010], in 55.1 Å² and 152 atoms; the film is strained by +0.2% and −1.9% in the plane and +0.2% along its normal", "values": {"electron_barrier_eV": 0.19, "hole_barrier_eV": 0.73, "work_of_separation_J_per_m2": 3.26, "shortest_distance_across_A": 2.06, "interface_dipole_eV": -0.24}, "standard_errors": {"electron_barrier_eV": 0.2, "hole_barrier_eV": 0.2, "interface_dipole_eV": 0.2}, "definitions": {"electron_barrier_eV": "The substrate's conduction edge less the Fermi level.", "hole_barrier_eV": "The Fermi level less the substrate's valence edge.", "work_of_separation_J_per_m2": "The energy to part the interface into two relaxed slabs, with the film still strained.", "shortest_distance_across_A": "The shortest distance between an atom of the substrate and one of the film.", "interface_dipole_eV": "How far joining raises the film's levels against the substrate's, from where a common vacuum level puts them.", "standard_errors": "Rough allowances for tied endings, a field in a slab, charge in r²SCAN's bands or a semimetal's gap on the k-mesh. They aren't statistical, and leave out the method's own error."}, "search": ["the learned potential PET-MAD, with D3's dispersion, relaxed 48 placings of 3 pairs of endings, and has a work of separation of 3.70 J/m² for this one", "FeGa₃ ends, before relaxing and in one cell of its face, in Ga, Ga₂ at 0.4 Å, Fe₂ at 0.7 Å, Ga₂ at 1.7 Å (the cut goes through a plane of Ga₂, and leaves it partly filled, with Ga)", "ScB₂ ends, before relaxing and in one cell of its face, in B, Sc at 0.4 Å, B at 0.7 Å, B at 2.2 Å"], "other_endings": ["in the same DFT with FeGa₃ ending in Ga, Ga₂ at 0.5 Å, Fe₂ at 1.5 Å, Ga₂ at 1.9 Å (the cut goes through a plane of Ga₂, and leaves it partly filled, with Ga), which ranks 0.12 J/m² behind: electron barrier 0.42 eV, hole barrier 0.50 eV, dipole −0.66 eV and work of separation 3.06 J/m², with a bare ionisation energy of 4.96 eV for FeGa₃ and B–Ga nearest across (its joined cell's furthest atom, of Ga, moved 1.38 Å; less sure, for states deep in a bare slab's gap and a rearranged joined cell)", "in the same DFT with FeGa₃ ending in Ga, Ga at 0.5 Å, Ga at 1.0 Å, Fe₂ at 2.0 Å (the cut goes through a plane of Ga₂, and leaves it partly filled, with Ga), which ranks 0.50 J/m² behind: electron barrier 0.39 eV, hole barrier 0.53 eV, dipole −0.57 eV and work of separation 2.62 J/m², with a bare ionisation energy of 4.91 eV for FeGa₃ and B–Ga nearest across (its joined cell's furthest atom, of Ga, moved 3.72 Å; less sure, for states deep in a bare slab's gap and a rearranged joined cell)"], "bonding": "shortest distance across 2.06 Å (B–Fe, the film's atom first); contacts within 1.17 times their covalent radii and 0.7 Å of both atoms' shortest: B–Fe 10.9 per nm² at 2.06–2.22 Å, B–Ga 7.3 per nm² at 2.17–2.35 Å, Sc–Ga 18.2 per nm² at 2.69–3.29 Å", "structure": {"cell_A": [[6.168, 0.0, 0.0], [0.0, 8.932, 0.0], [0.0, 0.0, 48.0]], "symbols": "Ga Ga Ga Fe Fe Ga Ga Ga Ga Ga Ga Fe Fe Ga Ga Ga Ga Ga Ga Fe Fe Ga Ga Ga Ga Ga Ga Fe Fe Ga Ga Ga Ga Ga Ga Fe Fe Ga Ga Ga Ga Ga Ga Fe Fe Ga Ga Ga Ga Ga Ga Fe Fe Ga Ga Ga Ga Ga Ga Fe Fe Ga Ga Ga Ga Ga Ga Fe Fe Ga Ga Ga Ga Ga Ga Fe Fe Ga Ga Ga B Sc B B Sc B B Sc B B Sc B B Sc B B Sc B B Sc B B Sc B B Sc B B Sc B B Sc B B Sc B B Sc B B Sc B B Sc B B Sc B B Sc B B Sc B B Sc B B Sc B B Sc B B Sc B B Sc B B Sc B", "substrate_atoms": 80, "positions_from_the_learned_potential_A": [[2.95, 5.77, 7.11], [5.03, 3.74, 7.46], [4.33, 8.31, 7.32], [5.17, 6.13, 7.67], [3.95, 1.66, 7.68], [2.2, 0.6, 8.69], [0.91, 5.13, 8.63], [2.82, 3.22, 8.96], [0.18, 7.69, 8.97], [4.05, 5.77, 9.64], [5.25, 1.3, 9.52], [0.98, 0.17, 10.63], [2.1, 4.65, 10.65], [0.93, 2.62, 10.99], [2.11, 7.08, 11.0], [3.1, 0.86, 11.34], [6.16, 5.31, 11.35], [5.23, 7.98, 11.67], [4.01, 3.5, 11.65], [5.21, 1.49, 12.03], [4.04, 5.96, 12.04], [2.13, 4.85, 13.09], [0.96, 0.38, 13.09], [3.08, 7.42, 13.57], [0.0, 2.96, 13.57], [4.04, 1.07, 14.05], [5.21, 5.53, 14.05], [0.97, 4.42, 15.1], [2.12, 8.89, 15.1], [0.96, 6.86, 15.44], [2.13, 2.39, 15.44], [3.08, 5.09, 15.8], [0.0, 0.62, 15.8], [5.21, 3.32, 16.17], [4.04, 7.79, 16.17], [5.2, 5.76, 16.5], [4.05, 1.29, 16.5], [2.13, 0.18, 17.55], [0.96, 4.64, 17.55], [3.08, 2.75, 18.03], [0.0, 7.22, 18.03], [4.04, 5.33, 18.51], [5.21, 0.86, 18.51], [0.97, 8.68, 19.56], [2.12, 4.21, 19.56], [0.96, 2.18, 19.9], [2.13, 6.65, 19.9], [3.08, 0.41, 20.26], [0.0, 4.88, 20.26], [5.21, 7.58, 20.63], [4.04, 3.11, 20.63], [5.2, 1.08, 20.96], [4.05, 5.55, 20.96], [2.13, 4.44, 22.01], [0.96, 8.9, 22.01], [3.08, 7.01, 22.49], [0.0, 2.54, 22.49], [4.04, 0.65, 22.97], [5.21, 5.12, 22.97], [0.95, 4.03, 23.98], [2.12, 8.48, 24.04], [0.81, 6.49, 24.46], [2.17, 1.98, 24.41], [3.1, 4.8, 24.54], [6.12, 0.19, 24.78], [5.31, 2.84, 24.93], [4.07, 7.38, 25.14], [5.13, 5.28, 25.68], [4.04, 0.95, 25.7], [1.98, 8.52, 26.39], [1.15, 4.25, 26.25], [3.66, 3.28, 26.74], [4.2, 8.38, 27.91], [3.63, 5.9, 27.56], [5.53, 1.55, 27.56], [0.65, 8.69, 28.39], [2.11, 4.18, 28.38], [2.07, 1.69, 27.81], [0.5, 6.51, 27.44], [5.64, 4.14, 28.17], [0.66, 5.01, 40.89], [5.29, 3.11, 40.8], [5.29, 5.59, 40.43], [5.29, 6.76, 38.96], [0.66, 4.78, 38.54], [5.29, 2.82, 38.25], [5.29, 3.91, 36.79], [5.29, 6.42, 36.44], [0.66, 4.45, 36.08], [0.66, 5.56, 34.64], [5.29, 3.61, 34.29], [5.28, 6.11, 33.94], [0.66, 2.74, 32.52], [0.66, 5.26, 32.16], [5.28, 3.28, 31.8], [5.27, 4.41, 30.38], [0.66, 2.42, 30.03], [0.7, 4.93, 29.77], [2.21, 0.55, 40.89], [0.66, 7.57, 40.8], [0.67, 1.12, 40.43], [0.66, 2.29, 38.96], [2.2, 0.31, 38.54], [0.66, 7.28, 38.25], [0.66, 8.37, 36.79], [0.66, 1.96, 36.44], [2.2, 8.92, 36.08], [2.2, 1.1, 34.64], [0.66, 8.07, 34.29], [0.66, 1.64, 33.94], [2.21, 7.21, 32.5], [2.21, 0.79, 32.15], [0.67, 7.74, 31.81], [0.66, 8.85, 30.42], [2.2, 6.91, 29.87], [2.19, 0.45, 29.7], [3.75, 5.01, 40.89], [2.2, 3.11, 40.8], [2.21, 5.59, 40.43], [2.2, 6.76, 38.96], [3.75, 4.78, 38.54], [2.2, 2.82, 38.25], [2.2, 3.91, 36.79], [2.2, 6.42, 36.44], [3.75, 4.45, 36.08], [3.75, 5.56, 34.64], [2.2, 3.6, 34.29], [2.21, 6.11, 33.93], [3.75, 2.74, 32.51], [3.74, 5.27, 32.14], [2.21, 3.27, 31.82], [2.2, 4.39, 30.42], [3.75, 2.48, 29.96], [3.7, 4.92, 29.69], [5.29, 0.55, 40.89], [3.75, 7.57, 40.8], [3.75, 1.12, 40.43], [3.75, 2.29, 38.96], [5.29, 0.31, 38.54], [3.75, 7.28, 38.25], [3.75, 8.37, 36.79], [3.74, 1.96, 36.44], [5.29, 8.92, 36.08], [5.29, 1.1, 34.64], [3.75, 8.07, 34.29], [3.75, 1.64, 33.94], [5.28, 7.21, 32.5], [5.28, 0.79, 32.14], [3.74, 7.75, 31.78], [3.74, 8.86, 30.32], [5.3, 6.91, 30.0], [5.32, 0.45, 29.71]], "relaxed_positions_A": [[2.95, 5.77, 7.11], [5.03, 3.74, 7.46], [4.33, 8.31, 7.32], [5.17, 6.13, 7.67], [3.95, 1.66, 7.68], [2.2, 0.6, 8.69], [0.91, 5.13, 8.63], [2.82, 3.22, 8.96], [0.18, 7.69, 8.97], [4.05, 5.77, 9.64], [5.25, 1.3, 9.52], [0.98, 0.17, 10.63], [2.1, 4.65, 10.65], [0.93, 2.62, 10.99], [2.11, 7.08, 11.0], [3.1, 0.86, 11.34], [6.16, 5.31, 11.35], [5.23, 7.98, 11.67], [4.01, 3.5, 11.65], [5.21, 1.49, 12.03], [4.04, 5.96, 12.04], [2.13, 4.85, 13.09], [0.96, 0.38, 13.09], [3.08, 7.42, 13.57], [0.0, 2.96, 13.57], [4.04, 1.07, 14.05], [5.21, 5.53, 14.05], [0.97, 4.42, 15.1], [2.12, 8.89, 15.1], [0.96, 6.86, 15.44], [2.13, 2.39, 15.44], [3.08, 5.09, 15.8], [0.0, 0.62, 15.8], [5.21, 3.32, 16.17], [4.04, 7.79, 16.17], [5.2, 5.76, 16.5], [4.05, 1.29, 16.5], [2.13, 0.18, 17.55], [0.96, 4.64, 17.55], [3.08, 2.75, 18.03], [0.0, 7.22, 18.03], [4.04, 5.33, 18.51], [5.21, 0.86, 18.51], [0.97, 8.68, 19.56], [2.12, 4.21, 19.56], [0.96, 2.18, 19.9], [2.13, 6.65, 19.9], [3.08, 0.41, 20.26], [0.0, 4.88, 20.26], [5.21, 7.58, 20.63], [4.04, 3.11, 20.63], [5.2, 1.08, 20.96], [4.05, 5.55, 20.96], [2.13, 4.44, 22.01], [0.96, 8.9, 22.01], [3.08, 7.01, 22.49], [0.0, 2.54, 22.49], [4.04, 0.65, 22.97], [5.21, 5.12, 22.97], [0.95, 4.02, 23.97], [2.12, 8.47, 24.04], [0.84, 6.47, 24.49], [2.13, 1.95, 24.43], [3.1, 4.75, 24.52], [6.15, 0.12, 24.89], [5.32, 2.82, 24.95], [4.05, 7.35, 25.1], [5.14, 5.25, 25.59], [4.04, 0.93, 25.62], [2.05, 8.52, 26.45], [1.14, 4.23, 26.24], [3.64, 3.25, 26.75], [4.46, 8.28, 27.67], [3.61, 5.88, 27.53], [5.5, 1.61, 27.6], [0.63, 8.72, 28.36], [2.09, 4.19, 28.34], [2.02, 1.69, 27.84], [0.63, 6.48, 27.51], [5.62, 4.17, 28.16], [0.64, 5.01, 40.91], [5.26, 3.11, 40.82], [5.27, 5.59, 40.45], [5.26, 6.76, 38.98], [0.64, 4.78, 38.56], [5.26, 2.82, 38.27], [5.26, 3.91, 36.81], [5.26, 6.42, 36.46], [0.64, 4.45, 36.1], [0.64, 5.56, 34.66], [5.26, 3.61, 34.29], [5.26, 6.11, 33.95], [0.63, 2.76, 32.53], [0.63, 5.27, 32.14], [5.26, 3.31, 31.81], [5.25, 4.44, 30.39], [0.64, 2.46, 30.02], [0.68, 4.98, 29.76], [2.18, 0.55, 40.91], [0.64, 7.57, 40.82], [0.64, 1.12, 40.45], [0.64, 2.29, 38.98], [2.18, 0.31, 38.56], [0.64, 7.28, 38.27], [0.64, 8.37, 36.81], [0.64, 1.96, 36.46], [2.18, 8.92, 36.1], [2.18, 1.1, 34.66], [0.64, 8.07, 34.29], [0.63, 1.64, 33.94], [2.18, 7.23, 32.51], [2.18, 0.8, 32.14], [0.64, 7.76, 31.82], [0.64, 8.88, 30.41], [2.19, 6.96, 29.87], [2.16, 0.49, 29.74], [3.72, 5.01, 40.91], [2.18, 3.11, 40.82], [2.18, 5.59, 40.45], [2.18, 6.76, 38.98], [3.72, 4.78, 38.56], [2.18, 2.82, 38.27], [2.18, 3.91, 36.81], [2.18, 6.42, 36.46], [3.72, 4.45, 36.1], [3.72, 5.56, 34.66], [2.18, 3.61, 34.29], [2.18, 6.11, 33.94], [3.72, 2.75, 32.52], [3.72, 5.29, 32.13], [2.18, 3.3, 31.82], [2.18, 4.42, 30.4], [3.72, 2.51, 29.95], [3.68, 4.96, 29.69], [5.27, 0.55, 40.91], [3.72, 7.57, 40.82], [3.73, 1.12, 40.45], [3.72, 2.29, 38.98], [5.26, 0.31, 38.56], [3.72, 7.28, 38.27], [3.72, 8.37, 36.81], [3.72, 1.96, 36.46], [5.26, 8.92, 36.1], [5.26, 1.1, 34.66], [3.72, 8.08, 34.29], [3.72, 1.65, 33.95], [5.26, 7.22, 32.51], [5.26, 0.81, 32.14], [3.72, 7.78, 31.79], [3.71, 8.89, 30.35], [5.28, 6.96, 29.98], [5.28, 0.48, 29.72]], "largest_force_eV_per_A": 0.07}, "notes_on_the_results": {"warnings": ["Alone, the slab of FeGa₃ has states deep in its gap, as a face that isn't fully reconstructed does. Its bare levels, the dipole and the work may therefore be far from a real surface's, and so may the line-up where the crystals hardly bond.", "The Fermi level has reached r²SCAN's own conduction band, whose carriers hold it back, so the barriers are less sure. The edges are read just behind the relaxed atoms.", "The joined cell has rearranged, moving an atom of Ga in FeGa₃ by 2.4 Å, and another search could end elsewhere."]}, "run_times": ["structure search with the learned potential PET-MAD and D3 (152 atoms): 292 s on 16 vCPUs (Intel Xeon).", "r²SCAN+rVV10 potentials and edges of a bulk crystal in our DFT code (16 atoms): 7 s on 16 vCPUs (AMD EPYC).", "HSE06 band edges of a bulk crystal in our DFT code (16 atoms): 9 s on 60 vCPUs (AMD EPYC).", "r²SCAN+rVV10 relaxation of a slab in our DFT code, 7 runs (72 to 152 atoms): 93 to 779 s each on 16 vCPUs (AMD EPYC, Intel Xeon).", "r²SCAN+rVV10 single point of a slab in our DFT code, 7 runs (72 to 152 atoms): 36 to 544 s each on 16 vCPUs (AMD EPYC, Intel Xeon)."]}